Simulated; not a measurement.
{"property": "local vibrational modes of a defect", "host": "α-quartz SiO₂", "formula": "SiO2", "defect": "C on a site of Si paired with an interstitial Li", "symbol": "C_Si–Li_i", "charge": "+1", "space_group_of_the_host": "P3_221", "series": ["Local modes of C on a site of Si paired with another defect, in α-quartz SiO₂", "Local modes of C_Si–Li_i in α-quartz SiO₂, by charge", "Local modes of C_Si–Li_i(+1) across hosts"], "method": "Every value is calculated by DFT, and not measured, in the plane-wave PAW program VASP 6.6.1, and is in the meta-GGA r²SCAN unless it's under another method's name. The cell has 72 sites, on the lattice of r²SCAN in our DFT code, with one mean-value k-point, a cutoff of 500 eV and the PAW files C_GW_new, Li_sv_GW, O_GW_new and Si. Its charge has a uniform background, and its forces no correction for that. Each run began with a rough one in PBEsol, from neutral atoms, whose mismatch in charge can set off a BRMIX warning there. The form and spin that it starts from were the lowest at this charge in HSE06, in a search of many sites, shapes and spins in our DFT code, on an earlier build, in which this charge is stable for some Fermi levels. That leaves out states whose carrier spreads into the host's bands. Such a search misses a lower form in about 4% of cases. r²SCAN relaxed that start, and moved the light atom (C#1) by ±0.02 Å along three axes. The other force constants began as the perfect supercell's in r²SCAN, with guessed springs for new bonds. Those that a local mode needs were then calculated, by further moves along it, until at least 95% of it lay along calculated moves. That analysis is by our own code. To compare methods, the screened hybrid HSE06 and the GGAs PBEsol and RPBE were each set to relax the defect in that cell, and to move it there along the highest of those modes, up to three (only the highest of a degenerate set), allowing for a small change in their shape. All keep that one lattice. Each method's own would change its values. There is no dispersion term, spin–orbit coupling, temperature or zero-point expansion of the lattice.", "lab_check": "For modes of heavier atoms, r²SCAN passed a check against 45 measured lines in semiconductors, with none in an oxide. It found no mode for one. Its harmonic values of the rest were 2.0% off on average and 9% at worst, and its changes between defects in one host were 8% off, with the right sign in 269 of the 270 that were over 3%. HSE06 was about 2% off, and PBEsol and RPBE 3 to 4% too low. Over both H and heavier atoms, 45 isotope shifts were 4.6% off. Most of the measured lines were read in abstracts, reviews and tables, and no mode in a gap of the host's bands was among them.", "known_error": "In 95 defects in oxides, nitrides and other crystals with wide gaps, a cell of about twice this size changed local modes by 0.5% on average and 2.6% at most, but for one that relaxed otherwise. A 2×2×2 k-mesh changed those of about 120 defects by 0.2% on average and 3% at most. Harder PAW files at 950 eV changed 115 defects' modes by 0.5% on average and 7% at most. Moving every atom changed three defects' by at most 0.2%. A mode near a band's edge can count as local in one cell and not in another, and one can be missed if it's weakly localised, above all in a gap, or if it lies mostly on a displaced neighbour. Under 1,000 cm⁻¹ HSE06's values, which come from its forces, are now and then rough. ", "definitions": "A local mode here lies outside the perfect crystal's phonon bands (over 1% above their top, or in a gap and 2.5% clear of them), and has at least 30% of its kinetic energy on the light atoms and their neighbours. The defect's other atoms may have modes of their own, which are given apart, and only where they were calculated and lie over 2% above the bands. The point group is that of the atoms within about 3 Å of the defect, to 0.05 Å. Modes that it makes degenerate are given as one, at their mean, since the cell's shape and its k-points can split them, and can lower the point group too. Wavenumbers are harmonic unless they're called anharmonic, and are for each element's commonest isotope. Whether a mode shows in infrared absorption or Raman scattering isn't calculated. A light atom's force constants and own wavenumbers are with every other atom held, along its three principal axes, and aren't lines of a spectrum. Its quartiles are those of the wavenumbers among which its kinetic energy along that axis is shared once all atoms move. Inside the host's bands these are rough, since they rest mostly on the perfect crystal's force constants, and are no sharp lines. A small v is a vacancy.", "structure_in_r²SCAN": {"shape": "One C lies on a 4-fold site of Si, with 4 O at 1.37 to 1.43 Å. One Li lies between the sites, with 4 O at 1.95 to 2.04 Å and 1 C at 2.51 Å. Those two atoms are 2.51 Å apart.", "point_group": "C2", "atoms_Å": {"C#1": "0.000 0.000 0.000", "O#2": "0.772 0.475 -1.021", "O#3": "0.772 -0.475 1.021", "O#4": "-0.906 0.987 0.489", "O#5": "-0.905 -0.987 -0.488", "Li#6": "-2.514 -0.004 0.008"}, "largest_force_left_eV/Å": 0.005}, "electrons_in_r²SCAN": {"net_spin_μB": 0, "least_gap_within_one_spin_at_the_k_point_eV": 7.05, "energies_of_other_net_spins_above_it_unrelaxed_eV": {"2 μB": 7.03}}, "top_of_the_host's_phonon_bands_in_r²SCAN": "1226 cm⁻¹, from the force constants of a perfect cell of 144 sites. Those lack the long-range field of the longest longitudinal optical waves, which may lie higher, or in a gap. Without that field a gap among the optical bands can also close, and a mode in it then isn't listed.", "local_modes": [{"r²SCAN_wavenumber_cm⁻¹": 984, "degeneracy": 1, "lies": "in the gap between the host's phonon bands, from 861 to 1062 cm⁻¹", "shares_of_its_kinetic_energy": {"C#1": 0.51, "O#4": 0.11, "O#5": 0.11}, "moves_for_a_longest_of_1": {"C#1": "1.00 0.00 0.00", "O#2": "-0.14 -0.01 0.06", "O#3": "-0.14 0.01 -0.06", "O#4": "-0.23 0.27 0.18", "O#5": "-0.23 -0.27 -0.18", "Li#6": "-0.10 0.00 0.00"}, "changes_of_bonds_with_those_moves": {"C#1–O#2": -0.69, "C#1–O#3": -0.69, "C#1–O#4": 1.04, "C#1–O#5": 1.03}, "direction_of_C#1's_move": "90° from the c axis", "isotopes_in_r²SCAN": [{"change": "¹³C in place of ¹²C at C#1", "wavenumber_cm⁻¹": 968, "shift_cm⁻¹": -16.8}], "by_method_cm⁻¹": {"r²SCAN": 984, "HSE06": 1033, "PBEsol": 974, "RPBE": 935}, "methods'_range_as_%_of_their_mean": 9.9}, {"r²SCAN_wavenumber_cm⁻¹": 948, "degeneracy": 1, "lies": "in the gap between the host's phonon bands, from 861 to 1062 cm⁻¹", "shares_of_its_kinetic_energy": {"O#4": 0.21, "O#3": 0.17, "O#5": 0.15, "C#1": 0.13, "O#2": 0.12}, "moves_for_a_longest_of_1": {"C#1": "-0.83 -0.32 -0.24", "O#2": "-0.05 -0.53 0.51", "O#3": "-0.09 0.75 -0.47", "O#4": "0.16 0.73 0.67", "O#5": "0.14 -0.61 -0.56", "Li#6": "0.09 -0.05 -0.03"}, "changes_of_bonds_with_those_moves": {"C#1–O#2": -0.19, "C#1–O#3": -0.13, "C#1–O#4": 0.41, "C#1–O#5": -0.3}, "isotopes_in_r²SCAN": [{"change": "¹³C in place of ¹²C at C#1", "wavenumber_cm⁻¹": 940, "shift_cm⁻¹": -8.0}], "by_method_cm⁻¹": {"r²SCAN": 948, "HSE06": 960, "PBEsol": 923, "RPBE": 904}, "methods'_range_as_%_of_their_mean": 6.0}, {"r²SCAN_wavenumber_cm⁻¹": 946, "degeneracy": 1, "lies": "in the gap between the host's phonon bands, from 861 to 1062 cm⁻¹", "shares_of_its_kinetic_energy": {"C#1": 0.6, "O#2": 0.09, "O#5": 0.07, "O#3": 0.04}, "moves_for_a_longest_of_1": {"C#1": "-0.09 0.80 0.60", "O#2": "-0.07 -0.33 0.01", "O#3": "0.06 -0.20 -0.09", "O#4": "0.00 -0.07 -0.07", "O#5": "0.03 -0.21 -0.20", "Li#6": "0.01 0.11 0.06"}, "changes_of_bonds_with_those_moves": {"C#1–O#4": -0.88, "C#1–O#5": 0.9}, "direction_of_C#1's_move": "53° from the c axis", "isotopes_in_r²SCAN": [{"change": "¹³C in place of ¹²C at C#1", "wavenumber_cm⁻¹": 924, "shift_cm⁻¹": -22.3}], "by_method_cm⁻¹": {"r²SCAN": 946, "HSE06": 990, "PBEsol": 932, "RPBE": 906}, "methods'_range_as_%_of_their_mean": 8.9}], "light_atoms_in_r²SCAN": [{"atom": "C#1", "neighbours_Å": {"O#2": 1.365, "O#3": 1.365, "O#4": 1.426, "O#5": 1.426}, "principal_axes": [{"axis": "0.00 -0.51 0.86", "force_constant_eV/Å²": 44.5, "own_wavenumber_cm⁻¹": 1004, "quartiles_cm⁻¹": [880, 1050, 1200]}, {"axis": "-1.00 0.00 0.00", "force_constant_eV/Å²": 38.4, "own_wavenumber_cm⁻¹": 932, "quartiles_cm⁻¹": [950, 980, 980]}, {"axis": "0.00 0.86 0.51", "force_constant_eV/Å²": 34.0, "own_wavenumber_cm⁻¹": 878, "quartiles_cm⁻¹": [880, 950, 950]}]}], "bonds_by_method_Å": {"mean from C#1 to O#2 and O#3": {"r²SCAN": 1.365, "HSE06": 1.36, "PBEsol": 1.368, "RPBE": 1.377}}, "host_crystal": {"primitive_cell_Å": ["4.9192 0.0000 0.0000", "-2.4596 4.2602 0.0000", "0.0000 0.0000 5.4160"], "supercell_matrices": {"72 sites": [[-1, -2, -1], [1, 2, -1], [2, 0, -1]]}}, "run_times": ["r²SCAN relaxation, force constants and local modes, in VASP, in the small cell (73 atoms): 4,171 s on 16 vCPUs (AMD EPYC).", "HSE06 relaxation and displacements, in VASP, in the small cell (73 atoms): 3,447 s on 16 vCPUs (AMD EPYC).", "PBEsol relaxation and displacements, in VASP, in the small cell (73 atoms): 470 s on 16 vCPUs (AMD EPYC).", "RPBE relaxation and displacements, in VASP, in the small cell (73 atoms): 525 s on 16 vCPUs (AMD EPYC).", "r²SCAN single point at another spin, in VASP, in the small cell (73 atoms): 228 s on 16 vCPUs (Intel Xeon)."]}